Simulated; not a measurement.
{"reaction": "W(CH3)6 + HBr → W(CH3)5Br + CH4", "what": "Protolysis in the gas: the Br of HBr takes the place of CH3 on W, and that leaves with its H.", "about": "One reaction of two uncharged molecules in the gas. The first is a precursor for atomic layer or chemical vapour deposition, a fragment of one or the product of its earlier exchanges, and the other a co-reactant, etchant, by-product or radical that it may meet. Such reactions run where doses overlap, and are only analogues of those on a surface. The reaction was listed by rule, so the same pair may react faster in another way, and its molecules may never have been made. Each is taken as a monomer, though some, such as BH3 and many of Al's, dimerise. Formulas show which atoms are joined, and no multiple bonds.", "method": {"program": "PySCF 2.15.1, in Gaussian basis sets with density fitting. Elements beyond Kr have scalar-relativistic core potentials, and lighter ones no relativity.", "search": "The learned potential OrbMol-v2 searched each molecule's shapes, conformers and spins. It sought the path from random guesses with the bonds half made, and by drawing the free molecules together, and followed each saddle down on both sides. Isomers of one complex are taken to interconvert freely.", "structures": "The lowest few forms of each molecule and the lowest path's saddles were relaxed in ωB97X-D3(BJ), in def2-TZVP with def2-SVP on C and H. So were that path's intermediates, and the reactants' complex and the deepest one where the potential binds them by over 34 kJ/mol, in one whole spin. That functional also gave the harmonic vibrations (by finite differences), the dipoles, the Mayer bond orders and the Hirshfeld charges, whose free atoms are spherical, spin-restricted Hartree–Fock ones.", "energies": "Single points on those structures in def2-TZVPD, with no counterpoise correction. ωB97M-V is the main method, and each molecule has the spin that is lowest in it. Open shells are unrestricted, and so is a singlet saddle, pair's complex or molecule with a partly filled d shell, where ωB97X-D3(BJ) finds that lower. Those states were tested for stability only in that functional, from which the others start. The d⁰ molecules of Cr, Ru and Os were tested too, unless a doubt says otherwise, but are taken as open shells only where all four functionals prefer that by 8 kJ/mol or more, since exact exchange favours it. Other singlet molecules are restricted and untested. r²SCAN has no exact exchange, and usually puts barriers too low. Spin–orbit coupling is left out, but for the levels of free O, OH and halogen atoms, which are from separate first-order PBE0 runs in our DFT code.", "CCSD(T)": "On restricted Hartree–Fock orbitals with a frozen core, in def2-TZVPP, plus MP2's change on going to def2-QZVPP. It isn't extrapolated to a complete basis. Transition metals' outer s and p shells, and the d shells of Ga to Br and In to I, are correlated in these valence bases with no counterpoise correction, which overbinds their saddles and complexes (by up to 26 kJ/mol, or 39%, in a few tests in MP2).", "thermal_terms": "Ideal gases at 1 bar, of rigid rotors with unscaled harmonic vibrations, each in one conformer. The entropy of modes under about 100 cm⁻¹ is damped by Grimme's formula. All the methods share these terms.", "rates": "Transition-state theory from the free reactants over each saddle, with Eckart's tunnelling. That is in series with their meeting, as hard spheres 5 Å across, and with the products' parting, by detailed balance with such a meeting (or for a single product, with its falling apart at kT/h). They're forward rates, in the limit of high pressure, with any complex in a steady state. An error of 10 kJ/mol changes one eightfold at 300 °C. The shared entropies' error can be tenfold too, and isn't in the spread."}, "known_errors": ["Against measurements on small molecules, ωB97M-V missed three of our five marks. Its reaction enthalpies are off by 7 kJ/mol on average (8%) in 27 cases with no transition metal, which passed, and by 20 (24%) in 14 with one, which missed. Its 16 rates of abstraction are off threefold on average, which passed. Its 12 other rates are off twentyfold, and their changes between like cases by 106%, which missed. The worst are its only two of transition metals: Ti(NMe2)4 with NH3 is ten million times too slow, for no known reason, and Fe(CO)4 with H2, which changes spin, 20,000 times too fast. Its 20 activation energies are off by 7 kJ/mol (42%), which missed. In that order CCSD(T), which lacks that Ti case, is off by 6%, 16%, elevenfold, eightfold and 21%. Four more cases have no calculated rate. Nearly all the rates are of silanes and germanes, and none is of Mo, W, Ru, Rh or Ir, nor of an exchange between centres, a silylation, an addition to an oxo or a transfer of O.", "In 47 random cases with a rate, most of them small, a separate search from other random starts gave one over ten times higher in 1 (2%), by 300,000 times, and over ten times lower in 2.", "DFT refines only the potential's lowest saddle for a stage, unless that fails. "], "molecules": {"W(CH3)6": {"spin": "singlet", "reacting_bonds": ["W–C 2.13 Å, order 1.09"], "charges_e": ["W +0.64"], "dipole_D": 1.19, "symmetry_number": 3}, "HBr": {"spin": "singlet", "reacting_bonds": ["H–Br 1.42 Å, order 0.99"], "dipole_D": 0.95, "symmetry_number": 1}, "W(CH3)5Br": {"spin": "singlet", "reacting_bonds": ["W–Br 2.47 Å, order 1.01"], "charges_e": ["W +0.61"], "dipole_D": 1.93, "symmetry_number": 1}, "CH4": {"spin": "singlet", "reacting_bonds": ["H–C 1.10 Å, order 1.00"], "dipole_D": 0.0, "symmetry_number": 12}}, "reaction_enthalpy_at_298_K_kJ_mol": {"ωB97M-V": -151.6, "PW6B95-D3(BJ)": -162.0, "PBE0-D3(BJ)": -157.1, "r²SCAN-D4": -158.6, "CCSD(T)": -156.5, "range": "10.4 kJ/mol, 7% of their mean size", "signs": "agree"}, "of_which_zero_point_kJ_mol": 11.7, "reaction_entropy_at_298_K_J_mol_K": -4.8, "ωB97M-V_reaction_free_energy_at_1_bar_kJ_mol": {"100 °C": -149.6, "200 °C": -148.6, "300 °C": -147.2, "400 °C": -145.6}, "paths": [{"whole_spin": "singlet", "tries": 128, "path": "The lowest found. A lower one may exist.", "stages": [{"imaginary_mode_cm-1": "178i", "enthalpy_over_the_free_reactants_at_298_K_kJ_mol": {"ωB97M-V": 30.0, "PW6B95-D3(BJ)": 24.6, "PBE0-D3(BJ)": 26.2, "r²SCAN-D4": 24.4, "range": "5.6 kJ/mol, 21% of their mean size", "signs": "agree"}, "of_which_zero_point_kJ_mol": 9.9, "entropy_at_298_K_J_mol_K": -167.7, "parting": ["W–C 2.29 Å, order 0.88", "H–Br 1.50 Å, order 0.75"], "forming": ["W–Br 3.08 Å, order 0.35", "H–C 1.75 Å, order 0.14"], "charge_on_the_first_reactants_atoms_e": -0.05, "structure_Å": "W 0.00 0.00 0.00; C 0.17 -2.14 -0.21; H -0.03 -2.40 -1.26; H 1.15 -2.55 0.08; H -0.61 -2.60 0.42; C -1.02 0.88 1.65; H -1.67 1.65 1.18; H -0.48 1.35 2.48; H -1.68 0.09 2.05; C 1.24 -0.62 1.82; H 1.46 0.05 2.66; H 2.15 -1.20 1.59; H 0.49 -1.31 2.23; C 1.97 -0.29 -0.93; H 2.53 0.64 -1.05; H 2.62 -1.05 -0.47; H 1.70 -0.65 -1.95; C -1.94 -0.60 -0.69; H -2.55 0.32 -0.76; H -1.93 -1.08 -1.68; H -2.44 -1.28 0.02; C -0.09 1.35 -1.64; H -0.40 0.79 -2.54; H 0.81 1.93 -1.87; H -0.91 2.06 -1.39; Br 1.65 2.45 0.88; H 1.59 1.01 1.31"}]}], "rates": {"°C": [100, 200, 300, 400], "log10_rate_constant_cm3_per_molecule_and_s": {"ωB97M-V": [-19.3, -18.3, -17.5, -17.0], "PW6B95-D3(BJ)": [-18.6, -17.7, -17.0, -16.6], "PBE0-D3(BJ)": [-18.8, -17.8, -17.2, -16.7], "r²SCAN-D4": [-18.6, -17.6, -17.0, -16.5], "range": [0.7, 0.7, 0.5, 0.5]}, "ωB97M-V_log10_chance_per_collision": [-9.8, -8.8, -8.1, -7.6], "ωB97M-V_limited_at_300_°C_by": "a saddle", "ωB97M-V_tunnelling_factor_at_the_highest_saddle": [1.0, 1.0, 1.0, 1.0]}, "run_times": ["search over shapes, conformers and spins, with the learned potential OrbMol-v2 (25 atoms): 59 s on 16 vCPUs (Intel Xeon).", "ωB97X-D3(BJ) relaxations and vibrations, and single points in four functionals, in PySCF, 2 runs (22 to 25 atoms): 1,721 to 2,177 s each on 8 vCPUs (AMD EPYC).", "search over shapes, conformers and spins, with the learned potential OrbMol-v2, 3 runs (2 to 22 atoms): 9 to 47 s each on 4 vCPUs (AMD EPYC, Intel Xeon).", "ωB97X-D3(BJ) relaxations and vibrations, and single points in four functionals, in PySCF, 2 runs (2 to 5 atoms): 10 to 15 s each on 4 vCPUs (AMD EPYC).", "search for a reaction's path, with the learned potential OrbMol-v2, 2 runs (27 atoms): 899 to 1,220 s each on 16 vCPUs (AMD EPYC, Intel Xeon).", "ωB97X-D3(BJ) saddle search and vibrations, and single points in four functionals, in PySCF (27 atoms): 2,741 s on 8 vCPUs (AMD EPYC).", "CCSD(T) in a triple-zeta basis, and MP2 in that and a quadruple-zeta one, in PySCF, 2 runs (22 to 25 atoms): 7,161 to 8,945 s each on 32 vCPUs (AMD EPYC, Intel Xeon).", "CCSD(T) in a triple-zeta basis, and MP2 in that and a quadruple-zeta one, in PySCF, 2 runs (2 to 5 atoms): 6 to 7 s each on 4 vCPUs (AMD EPYC)."]}